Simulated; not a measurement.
{"film": "amorphous InGaZnO₄ (cooled at 3 K/ps)", "defect": "an added N₂ molecule", "method": "Plane-wave PAW DFT in our DFT code, at the one k-point (¼, ¼, ¼) and at the film's own fixed lattice. r²SCAN found the structures, with the middle of a smooth cutoff at 330 eV in the searches and then at 540 eV. HSE06, DD-PBE0 and HISS are single points at those structures, at 510 eV. DD-PBE0 has 1/ε∞ = 0.275 of exact exchange, by the film's calculated ε∞, and HISS is a double range-separated hybrid. An even number of electrons was relaxed without spin, and then tested for a lower magnetic state in r²SCAN, but not in the hybrids. \"HSE06, relaxed\" is no single point, but has each structure converged again in HSE06. At each charge DFT relaxed starting structures about the site. Where a first round of those gave a form of the wanted sort, with an even number of electrons, a learned potential proposed more. The lowest form of that sort was taken, which needn't be the lowest in the cell. Where hops were searched, it then settled, step by step, into any lower minimum that it reaches with its charge kept, either over less than 0.2 eV or, if that minimum is no hop away, by a way no higher than its lowest hop. The film wasn't annealed about it. Only whole, neutral N₂ was searched. The first starts lay within about 3.5 Å of the chosen O, and were followed wherever they relaxed to. No dispersion correction was added, which would lower a molecule's energy in the film. Its turning and rattling are treated as harmonic vibrations, which is crude in a wide void. A formation energy counts from the free molecule at rest. A site that has no such form, as one that traps nothing, has no value. Two sites that lead to one form count once. Each quantity is over the sites that have it in all the methods shown, if there are at least four, and a method that lacks over a fifth of its sites isn't shown. Any groups are by the metals about the defect's anion, or for a level or a filling about the O that was taken out.", "film's_making": "The film is modelled by 8 cubic, periodic and stoichiometric cells of 168 atoms, with no surface and no hydrogen of their own. A learned potential cooled each from a melt, at 3 K/ps from 1,900 to 700 K, at no pressure. r²SCAN relaxed the cells to zero pressure, though a cube keeps a shear stress of about 1 GPa, and aged them: it put a vacancy (neutral, and +2) or a proton at each O, or a hydride beside each metal atom, relaxed, undid that and relaxed again, and kept any form that was over 0.04 eV lower with no O–O or metal–metal bond. A wider search can still find lower ones. A sputtered or ALD film isn't made so, and its structure may differ.", "known_errors": {"levels": "At 30 sites of ten such defects in three compositions, r²SCAN's search was repeated with up to twice the starts and other random shakes. Of their 55 forms, 51 kept their energy within 0.05 eV. The other four differed by 0.3 to 0.5 eV (20 to 35% of r²SCAN's mean gap), two each way, so a search can miss a lower form. In cells four times as large, relaxed again in r²SCAN at the lower cutoff and with no new search, 55 formation energies moved by 0.13 eV, and 39 levels by 0.12 (root mean squares; both about 9% of that gap). Those of charged added O, of two holes and of two trapped electrons moved by up to 0.5. At the same structures, 16 r²SCAN levels differed in VASP by 0.04 eV, and 47 formation energies by 0.08 (root mean squares; 3 and 6% of that gap)."}, "lab_check": {"levels": "No energy or level of this defect in an amorphous film was compared with a measurement, so those and their trends with composition are unchecked."}, "density_g/cm³": 5.88, "sites": "8 in 8 cells, each an O that was chosen beside its cell's widest void", "of_which_had_their_hops_searched,_and_so_could_settle_lower": 8, "mean_gap_eV": {"r²SCAN": 1.47, "HSE06": 2.59, "DD-PBE0": 3.54, "HISS": 3.52, "HSE06, relaxed": 2.65}, "the formation energy at charge 0, in eV": {"sites": 8, "mean": {"r²SCAN": 0.99, "HSE06": 1.36, "DD-PBE0": 1.32, "HISS": 1.19, "HSE06, relaxed": 1.36}, "standard_deviation": {"r²SCAN": 0.19, "HSE06": 0.23, "DD-PBE0": 0.23, "HISS": 0.26, "HSE06, relaxed": 0.23}, "least": {"r²SCAN": 0.67, "HSE06": 0.93, "DD-PBE0": 0.87, "HISS": 0.67, "HSE06, relaxed": 0.92}, "most": {"r²SCAN": 1.18, "HSE06": 1.55, "DD-PBE0": 1.51, "HISS": 1.39, "HSE06, relaxed": 1.56}}}